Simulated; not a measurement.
{"material": "R-3 CaPdF₆(01-12) on P6₃/mmc ScAl₃C₃(0001)", "family": "junctions of semiconductors and insulators", "design": {"substrate": "ScAl3C3", "film": "CaPdF6", "fit": 1}, "method": "One abrupt interface between two stoichiometric slabs in vacuum, at 0 K, with the film strained to the substrate. Indices are on the axes of each space group's standard setting. Each crystal was relaxed beforehand in r²SCAN+rVV10 in VASP. The learned potential PET-MAD ranked its faces and endings, and with D3 chose the arrangement, and but for magnetic metals and some other magnets set the film's thinning and inner displacements and each slab's far face, which DFT holds as they are. r²SCAN+rVV10 in our DFT code (PAW, 480 eV, dipole correction) relaxed up to 6 Å on each side of the interface, and the same atoms of each slab alone, for up to three pairs of endings. The values are those of the pair with the highest work of separation less the cost of its two cuts, which is the potential's less what the bare slabs gain in DFT. Band edges are those of the unstrained bulk crystals in HSE06, plus any spin–orbit shift from r²SCAN in VASP, lined up by the atoms' potentials in each slab's middle, and followed to the interface along any field there.", "check_against_measurements": {"summary": "The valence offsets were compared with published measurements on 103 pairs, whatever face was measured, and the conduction offsets on 40, many of them derived from measured gaps. They were 0.91 and 0.93 eV off (root mean square). Half of the valence offsets were within 0.38 eV, but 19 missed by over 1 eV, and the worst by 3.9 eV. Sorted afterwards, those with a face that is said to be made neutral by a partly filled plane, or with a warning of a field, did no better than predicting no change, and those with a gap of over 6 eV were about 1.2 eV off. The work and the dipole are unchecked. About a fifth of the library was added after this comparison: most of its magnets, ordered alloys and semimetals, every crystal of over 24 atoms, and those with Pr, Nd or a noble gas.", "properties": {"valence offset": {"bar": "missed, with a mean error in a change of 0.92 eV, against a bar of 0.35 and 1.76 for predicting no change", "least_change_taken_as_resolved": "0.95 eV"}, "conduction offset": {"bar": "missed, with a mean error in a change of 0.70 eV, against a bar of 0.35 and 1.42 for predicting no change", "least_change_taken_as_resolved": "0.95 eV"}}}, "known_limit": "Our DFT code often warns that a k-mesh, which is shifted off Γ, lacks the crystal's symmetry. For 107 bulk crystals with that warning, the HSE06 gaps were within 0.1 eV of VASP's. Its effect on the slabs is untested.", "warnings": ["Nothing tests how far the two crystals would react in time, or whether this interface could be grown. Other faces, endings or oxygen contents can give very different values."], "caution": "Some of these results are doubtful; see the notes after them.", "substrate": {"formula": "ScAl3C3", "space_group": "P6_3/mmc", "lattice_lengths_A": [3.342, 3.342, 16.691], "face": "(0001)", "cells_in_the_ending": 2, "outer_planes_before_relaxing": "Sc, C₂ at 1.5 Å, Al₂ at 2.2 Å", "on_the_relaxed_bare_face": "each element's outermost atom lies at a depth of 0.0 Å for Sc, 1.0 Å for C and 1.7 Å for Al", "hse06_gap_eV": 0.73, "r2scan_rvv10_gap_without_spin_orbit_coupling_eV": 0.26, "spin_orbit_coupling_included": false, "bare_ionisation_energy_eV": 2.16, "bare_electron_affinity_eV": 1.43}, "film": {"formula": "CaPdF6", "space_group": "R-3", "lattice_lengths_A": [5.058, 5.058, 14.7], "face": "(01-12)", "cells_in_the_ending": 1, "outer_planes_before_relaxing": "F, F₂ at 1.0 Å, CaPd at 1.7 Å, F₂ at 2.3 Å", "on_the_relaxed_bare_face": "each element's outermost atom lies at a depth of 0.0 Å for F, 1.6 Å for Pd and 1.8 Å for Ca", "note": "The lattice lengths are the unstrained crystal's, and the bare levels the strained film's.", "hse06_gap_eV": 4.43, "r2scan_rvv10_gap_without_spin_orbit_coupling_eV": 2.65, "spin_orbit_coupling_included": true, "bare_ionisation_energy_eV": 10.48, "bare_electron_affinity_eV": 6.04}, "fit": "2 cells of CaPdF₆(01-12) on 6 of ScAl₃C₃(0001), with [01-1-1] along [01-10], in 58.1 Å² and 206 atoms; the film is strained by +1.5% and −0.9% in the plane and +0.1% along its normal", "values": {"valence_offset_eV": -3.38, "conduction_offset_eV": 0.32, "work_of_separation_J_per_m2": 4.18, "shortest_distance_across_A": 1.94, "interface_dipole_eV": 4.94, "alignment": "straddling (type I), with the lower conduction edge in ScAl₃C₃ and the higher valence edge in ScAl₃C₃"}, "standard_errors": {"valence_offset_eV": 0.2, "conduction_offset_eV": 0.2, "interface_dipole_eV": 0.2}, "definitions": {"valence_offset_eV": "The film's valence edge less the substrate's.", "conduction_offset_eV": "The film's conduction edge less the substrate's.", "work_of_separation_J_per_m2": "The energy to part the interface into two relaxed slabs, with the film still strained.", "shortest_distance_across_A": "The shortest distance between an atom of the substrate and one of the film.", "interface_dipole_eV": "How far joining raises the film's levels against the substrate's, from where a common vacuum level puts them.", "standard_errors": "Rough allowances for tied endings, a field in a slab, charge in r²SCAN's bands or a semimetal's gap on the k-mesh. They aren't statistical, and leave out the method's own error."}, "search": ["the learned potential PET-MAD, with D3's dispersion, relaxed 32 placings, and has a work of separation of 4.67 J/m² for this one", "ScAl₃C₃(0001) is made neutral by a partly filled outer plane, and ends, before relaxing and in 2 cells of its face, in Sc, C₂ at 1.5 Å, Al₂ at 2.2 Å", "CaPdF₆ ends, before relaxing and in one cell of its face, in F, F₂ at 1.0 Å, CaPd at 1.7 Å, F₂ at 2.3 Å"], "other_endings": [], "bonding": "shortest distance across 1.94 Å (F–Sc, the film's atom first); contacts within 1.17 times their covalent radii and 0.7 Å of both atoms' shortest: F–Sc 20.7 per nm² at 1.94–2.22 Å", "structure": {"cell_A": [[-5.014, -2.895, 0.0], [5.014, -8.684, 0.0], [0.0, 0.0, 57.6]], "symbols": "Sc C C Al Al Al C Al C Al Al C C Sc Sc C C Al Al Al C Al C Al Al C C Sc Sc C C Al Al Al C Al C Al Al C C Sc Sc C C Al Al Al C Al C Al Al C C Sc Sc C C Al Al Al C Al C Al Al C C Sc Sc C C Al Al Al C Al C Al Al C C Sc Sc C C Al Al Al C Al C Al Al C C Sc Sc C C Al Al Al C Al C Al Al C C Sc Sc C C Al Al Al C Al C Al Al C C Sc F F F Ca Pd F F F F F F Ca Pd F F F F F F Ca Pd F F F F F F Ca Pd F F F F F F Ca Pd F F F F F F Ca Pd F F F F F F Ca Pd F F F F F F Ca Pd F F F F F F Ca Pd F F F F F F Ca Pd F F F", "substrate_atoms": 126, "positions_from_the_learned_potential_A": [[-1.55, -8.61, 6.96], [1.76, -4.77, 8.0], [-0.09, -7.77, 8.21], [-0.1, -3.92, 8.61], [-1.58, -6.7, 8.85], [1.66, -4.83, 10.72], [0.0, -3.86, 10.72], [0.0, -7.72, 10.77], [-1.68, -6.76, 10.81], [0.0, -3.86, 12.78], [-1.67, -6.75, 12.78], [1.67, -4.82, 13.49], [0.0, -7.72, 13.49], [3.34, -5.79, 14.95], [0.0, -5.79, 14.95], [0.0, -3.86, 16.4], [-1.67, -6.75, 16.4], [1.67, -4.82, 17.11], [0.0, -7.72, 17.11], [0.0, -3.86, 19.12], [1.67, -4.82, 19.12], [-1.67, -6.75, 19.12], [0.0, -7.72, 19.12], [1.67, -4.82, 21.13], [0.0, -7.72, 21.13], [0.0, -3.86, 21.84], [-1.67, -6.75, 21.84], [3.34, -5.79, 23.29], [0.0, -5.79, 23.29], [1.67, -4.82, 24.75], [0.0, -7.72, 24.75], [0.0, -3.86, 25.46], [-1.67, -6.75, 25.46], [1.68, -4.83, 27.52], [-0.02, -3.86, 27.42], [-0.01, -7.77, 27.76], [-1.65, -6.76, 27.44], [0.02, -3.85, 29.46], [-1.7, -6.79, 29.53], [1.63, -4.83, 29.68], [0.01, -7.7, 29.99], [-0.31, -5.79, 31.73], [-3.22, -5.72, 6.96], [0.09, -1.88, 8.0], [-1.76, -4.87, 8.21], [-1.77, -1.02, 8.61], [-3.25, -3.8, 8.85], [-0.01, -1.94, 10.72], [-1.67, -0.97, 10.72], [-1.67, -4.82, 10.77], [-3.35, -3.87, 10.81], [-1.67, -0.96, 12.78], [-3.34, -3.86, 12.78], [0.0, -1.93, 13.49], [-1.67, -4.82, 13.49], [1.67, -2.89, 14.95], [-1.67, -2.89, 14.95], [-1.67, -0.96, 16.4], [-3.34, -3.86, 16.4], [0.0, -1.93, 17.11], [-1.67, -4.82, 17.11], [-1.67, -0.96, 19.12], [0.0, -1.93, 19.12], [-3.34, -3.86, 19.12], [-1.67, -4.82, 19.12], [0.0, -1.93, 21.13], [-1.67, -4.82, 21.13], [-1.67, -0.96, 21.84], [-3.34, -3.86, 21.84], [1.67, -2.89, 23.29], [-1.67, -2.89, 23.29], [0.0, -1.93, 24.75], [-1.67, -4.82, 24.75], [-1.67, -0.96, 25.46], [-3.34, -3.86, 25.46], [0.0, -1.91, 27.64], [3.31, -9.66, 27.45], [-1.7, -4.83, 27.71], [-3.34, -3.86, 27.47], [-1.65, -0.95, 29.52], [-3.39, -3.91, 29.66], [-0.06, -1.98, 29.84], [-1.62, -4.82, 29.96], [-1.63, -2.85, 31.67], [0.12, -11.51, 6.96], [3.44, -7.67, 8.0], [1.58, -10.66, 8.21], [1.57, -6.81, 8.61], [0.09, -9.59, 8.85], [3.33, -7.73, 10.72], [1.67, -6.76, 10.72], [-3.34, -1.93, 10.77], [-0.01, -9.65, 10.81], [1.67, -6.75, 12.78], [0.0, -9.65, 12.78], [3.34, -7.72, 13.49], [1.67, -10.61, 13.49], [0.0, 0.0, 14.95], [1.67, -8.68, 14.95], [1.67, -6.75, 16.4], [0.0, -9.65, 16.4], [3.34, -7.72, 17.11], [1.67, -10.61, 17.11], [1.67, -6.75, 19.12], [3.34, -7.72, 19.12], [0.0, -9.65, 19.12], [1.67, -10.61, 19.12], [3.34, -7.72, 21.13], [1.67, -10.61, 21.13], [1.67, -6.75, 21.84], [0.0, -9.65, 21.84], [0.0, 0.0, 23.29], [1.67, -8.68, 23.29], [3.34, -7.72, 24.75], [1.67, -10.61, 24.75], [1.67, -6.75, 25.46], [0.0, -9.65, 25.46], [3.36, -7.71, 27.71], [1.65, -6.77, 27.44], [-3.36, -1.95, 27.75], [0.01, -9.67, 27.48], [1.66, -6.73, 29.52], [-0.04, -9.7, 29.78], [3.26, -7.74, 29.86], [-3.27, -1.94, 30.13], [1.85, -8.53, 31.75], [0.83, -3.18, 50.64], [-0.91, -1.44, 49.6], [-3.23, -3.71, 49.63], [2.0, -10.27, 48.87], [0.7, -2.28, 49.0], [-0.39, -3.73, 48.37], [-2.7, -6.01, 48.4], [0.6, -1.39, 47.27], [-2.33, -2.15, 46.85], [-1.6, -4.75, 45.85], [1.09, -4.14, 45.79], [-3.77, -4.86, 45.18], [2.5, -9.93, 45.18], [-3.63, -2.68, 44.57], [-0.93, -2.09, 44.52], [-0.18, -4.71, 43.49], [-3.06, -5.43, 43.1], [0.19, -0.81, 42.07], [-2.13, -3.11, 42.02], [3.03, -9.62, 41.41], [-3.24, -4.55, 41.41], [0.67, -3.09, 40.81], [-1.65, -5.4, 40.75], [-3.41, -3.67, 39.72], [-1.27, -1.5, 39.34], [-0.53, -4.12, 38.31], [-2.84, -6.42, 38.25], [-2.69, -4.24, 37.8], [3.59, -9.31, 37.66], [-2.52, -2.1, 36.99], [0.2, -1.4, 36.96], [0.53, -3.79, 35.85], [-2.2, -4.65, 35.51], [-2.7, -2.52, 33.57], [0.18, -1.73, 34.11], [-0.04, -10.99, 34.24], [-1.1, -3.1, 34.84], [-2.09, -4.73, 32.55], [0.27, -3.85, 32.29], [-1.36, -0.85, 32.13], [3.34, -7.52, 50.64], [1.59, -5.78, 49.6], [-0.72, -8.05, 49.63], [-0.51, -5.93, 48.87], [3.21, -6.62, 49.0], [2.12, -8.07, 48.37], [-0.19, -10.35, 48.4], [3.1, -5.73, 47.27], [0.18, -6.49, 46.85], [0.91, -9.09, 45.85], [3.6, -8.48, 45.79], [-1.26, -9.2, 45.18], [-0.01, -5.58, 45.18], [-1.12, -7.02, 44.57], [1.58, -6.43, 44.52], [2.33, -9.05, 43.49], [-0.55, -9.77, 43.1], [2.7, -5.15, 42.07], [0.38, -7.45, 42.02], [0.52, -5.28, 41.41], [-0.73, -8.89, 41.41], [3.18, -7.44, 40.81], [0.86, -9.74, 40.75], [-0.9, -8.01, 39.72], [1.23, -5.85, 39.34], [1.98, -8.46, 38.31], [-0.34, -10.76, 38.25], [-0.21, -8.61, 37.78], [1.06, -4.93, 37.58], [0.09, -6.52, 36.61], [2.71, -5.69, 36.9], [3.53, -8.39, 35.94], [0.51, -9.09, 35.57], [-1.09, -6.97, 33.06], [1.74, -5.53, 34.39], [-3.04, -6.24, 34.04], [1.19, -7.28, 35.04], [0.34, -9.51, 32.6], [2.48, -8.06, 33.69], [1.56, -6.5, 32.01]], "relaxed_positions_A": [[-1.55, -8.61, 6.96], [1.76, -4.77, 8.0], [-0.09, -7.77, 8.21], [-0.1, -3.92, 8.61], [-1.58, -6.7, 8.85], [1.66, -4.83, 10.72], [0.0, -3.86, 10.72], [0.0, -7.72, 10.77], [-1.68, -6.76, 10.81], [0.0, -3.86, 12.78], [-1.67, -6.75, 12.78], [1.67, -4.82, 13.49], [0.0, -7.72, 13.49], [3.34, -5.79, 14.95], [0.0, -5.79, 14.95], [0.0, -3.86, 16.4], [-1.67, -6.75, 16.4], [1.67, -4.82, 17.11], [0.0, -7.72, 17.11], [0.0, -3.86, 19.12], [1.67, -4.82, 19.12], [-1.67, -6.75, 19.12], [0.0, -7.72, 19.12], [1.67, -4.82, 21.13], [0.0, -7.72, 21.13], [0.0, -3.86, 21.84], [-1.67, -6.75, 21.84], [3.34, -5.79, 23.29], [0.0, -5.79, 23.29], [1.67, -4.82, 24.75], [0.0, -7.72, 24.75], [0.0, -3.86, 25.46], [-1.67, -6.75, 25.46], [1.67, -4.83, 27.48], [-0.02, -3.86, 27.42], [-0.0, -7.77, 27.78], [-1.66, -6.76, 27.44], [0.02, -3.85, 29.48], [-1.7, -6.79, 29.52], [1.64, -4.82, 29.72], [0.0, -7.7, 30.01], [-0.38, -5.8, 31.78], [-3.22, -5.72, 6.96], [0.09, -1.88, 8.0], [-1.76, -4.87, 8.21], [-1.77, -1.02, 8.61], [-3.25, -3.8, 8.85], [-0.01, -1.94, 10.72], [-1.67, -0.97, 10.72], [-1.67, -4.82, 10.77], [-3.35, -3.87, 10.81], [-1.67, -0.96, 12.78], [-3.34, -3.86, 12.78], [0.0, -1.93, 13.49], [-1.67, -4.82, 13.49], [1.67, -2.89, 14.95], [-1.67, -2.89, 14.95], [-1.67, -0.96, 16.4], [-3.34, -3.86, 16.4], [0.0, -1.93, 17.11], [-1.67, -4.82, 17.11], [-1.67, -0.96, 19.12], [0.0, -1.93, 19.12], [-3.34, -3.86, 19.12], [-1.67, -4.82, 19.12], [0.0, -1.93, 21.13], [-1.67, -4.82, 21.13], [-1.67, -0.96, 21.84], [-3.34, -3.86, 21.84], [1.67, -2.89, 23.29], [-1.67, -2.89, 23.29], [0.0, -1.93, 24.75], [-1.67, -4.82, 24.75], [-1.67, -0.96, 25.46], [-3.34, -3.86, 25.46], [-0.01, -1.92, 27.66], [3.31, -9.65, 27.46], [-1.69, -4.83, 27.72], [-3.35, -3.86, 27.48], [-1.65, -0.95, 29.55], [-3.4, -3.92, 29.65], [-0.07, -1.98, 29.87], [-1.62, -4.83, 29.98], [-1.64, -2.86, 31.73], [0.12, -11.51, 6.96], [3.44, -7.67, 8.0], [1.58, -10.66, 8.21], [1.57, -6.81, 8.61], [0.09, -9.59, 8.85], [3.33, -7.73, 10.72], [1.67, -6.76, 10.72], [-3.34, -1.93, 10.77], [-0.01, -9.65, 10.81], [1.67, -6.75, 12.78], [0.0, -9.65, 12.78], [3.34, -7.72, 13.49], [1.67, -10.61, 13.49], [0.0, 0.0, 14.95], [1.67, -8.68, 14.95], [1.67, -6.75, 16.4], [0.0, -9.65, 16.4], [3.34, -7.72, 17.11], [1.67, -10.61, 17.11], [1.67, -6.75, 19.12], [3.34, -7.72, 19.12], [0.0, -9.65, 19.12], [1.67, -10.61, 19.12], [3.34, -7.72, 21.13], [1.67, -10.61, 21.13], [1.67, -6.75, 21.84], [0.0, -9.65, 21.84], [0.0, 0.0, 23.29], [1.67, -8.68, 23.29], [3.34, -7.72, 24.75], [1.67, -10.61, 24.75], [1.67, -6.75, 25.46], [0.0, -9.65, 25.46], [3.35, -7.71, 27.75], [1.66, -6.77, 27.44], [-3.37, -1.94, 27.78], [-0.0, -9.67, 27.48], [1.66, -6.72, 29.55], [-0.05, -9.7, 29.87], [3.25, -7.75, 29.92], [-3.28, -1.95, 30.14], [1.89, -8.49, 31.79], [0.91, -3.17, 50.71], [-0.84, -1.43, 49.66], [-3.15, -3.7, 49.7], [2.08, -10.26, 48.93], [0.78, -2.27, 49.06], [-0.31, -3.72, 48.43], [-2.62, -6.0, 48.46], [0.68, -1.38, 47.33], [-2.25, -2.14, 46.92], [-1.52, -4.74, 45.92], [1.17, -4.13, 45.86], [-3.69, -4.85, 45.24], [2.58, -9.92, 45.24], [-3.55, -2.67, 44.64], [-0.85, -2.08, 44.58], [-0.1, -4.7, 43.55], [-2.98, -5.42, 43.17], [0.27, -0.81, 42.14], [-2.05, -3.11, 42.08], [3.11, -9.61, 41.48], [-3.16, -4.54, 41.48], [0.75, -3.09, 40.87], [-1.57, -5.39, 40.82], [-3.33, -3.66, 39.78], [-1.19, -1.5, 39.4], [-0.45, -4.11, 38.37], [-2.77, -6.41, 38.31], [-2.59, -4.29, 37.81], [3.66, -9.3, 37.72], [-2.44, -2.09, 37.08], [0.26, -1.41, 37.05], [0.43, -3.76, 35.82], [-2.26, -4.67, 35.54], [-2.76, -2.5, 33.59], [0.16, -1.69, 34.14], [-0.08, -10.98, 34.2], [-1.16, -3.09, 34.83], [-2.11, -4.72, 32.61], [0.25, -3.87, 32.31], [-1.38, -0.88, 32.19], [3.42, -7.51, 50.71], [1.67, -5.78, 49.66], [-0.64, -8.04, 49.7], [-0.43, -5.92, 48.93], [3.29, -6.61, 49.06], [2.2, -8.06, 48.43], [-0.11, -10.34, 48.46], [3.18, -5.72, 47.33], [0.26, -6.49, 46.92], [0.99, -9.09, 45.92], [3.67, -8.48, 45.86], [-1.19, -9.2, 45.24], [0.07, -5.58, 45.24], [-1.04, -7.02, 44.64], [1.65, -6.42, 44.58], [2.4, -9.04, 43.55], [-0.48, -9.77, 43.17], [2.78, -5.15, 42.14], [0.46, -7.45, 42.08], [0.6, -5.27, 41.48], [-0.65, -8.89, 41.48], [3.25, -7.43, 40.87], [0.94, -9.73, 40.82], [-0.82, -8.01, 39.78], [1.31, -5.84, 39.4], [2.06, -8.46, 38.37], [-0.26, -10.76, 38.31], [-0.17, -8.58, 37.77], [1.1, -4.94, 37.58], [0.08, -6.55, 36.57], [2.75, -5.72, 36.93], [3.57, -8.41, 36.02], [0.53, -9.12, 35.58], [-1.14, -6.96, 33.14], [1.75, -5.52, 34.47], [-3.11, -6.23, 34.06], [1.21, -7.3, 35.05], [0.35, -9.47, 32.61], [2.53, -8.05, 33.73], [1.49, -6.49, 32.08]], "largest_force_eV_per_A": 0.064}, "notes_on_the_results": {"warnings": ["ScAl₃C₃'s bare levels, and so the dipole, are those of its partly filled plane, and may be far from a real surface's. So may the line-up, where the crystals hardly bond.", "In r²SCAN's narrower gaps the two crystals' bands overlap, so charge that passes between them may make the offsets too small.", "The joined cell has rearranged, moving an atom of F in CaPdF₆ by 2.3 Å, and another search could end elsewhere.", "The crystals have begun to react or mix, and the values include that. These atoms have lost at least half of their shortest bonds to their own crystal, and are bonded to the other: 6 F of CaPdF₆ (from Pd to Sc)."]}, "run_times": ["structure search with the learned potential PET-MAD and D3 (206 atoms): 692 s on 16 vCPUs (AMD EPYC).", "r²SCAN+rVV10 potentials and edges of a bulk crystal in our DFT code, 2 runs (8 to 14 atoms): 11 s each on 16 vCPUs (Intel Xeon).", "HSE06 band edges of a bulk crystal in our DFT code, 2 runs (8 to 14 atoms): 7 to 24 s each on 16 vCPUs (AMD EPYC).", "r²SCAN+rVV10 relaxation of a slab in our DFT code, 2 runs (80 to 206 atoms): 62 to 1,082 s each on 16 vCPUs (AMD EPYC, Intel Xeon).", "r²SCAN+rVV10 single point of a slab in our DFT code, 2 runs (80 to 206 atoms): 48 to 190 s each on 16 vCPUs (AMD EPYC, Intel Xeon).", "r²SCAN+rVV10 relaxation of a slab in our DFT code (126 atoms): 621 s on 16 vCPUs (AMD EPYC).", "r²SCAN+rVV10 single point of a slab in our DFT code (126 atoms): 106 s on 16 vCPUs (AMD EPYC)."]}